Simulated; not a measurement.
{"material": "P-4m2 Si₃Ge(210) [diamond structure (310)] on P4₂/mnm TiO₂(100)", "family": "junctions of semiconductors and insulators", "design": {"substrate": "TiO2", "film": "Si3Ge", "fit": 1}, "method": "One abrupt interface between two stoichiometric slabs in vacuum, at 0 K, with the film strained to the substrate. Indices are on the axes of each space group's standard setting. Each crystal was relaxed beforehand in r²SCAN+rVV10 in VASP. The learned potential PET-MAD ranked its faces and endings, and with D3 chose the arrangement, and but for magnetic metals and some other magnets set the film's thinning and inner displacements and each slab's far face, which DFT holds as they are. r²SCAN+rVV10 in our DFT code (PAW, 480 eV, dipole correction) relaxed up to 6 Å on each side of the interface, and the same atoms of each slab alone, for up to three pairs of endings. The values are those of the pair with the highest work of separation less the cost of its two cuts, which is the potential's less what the bare slabs gain in DFT. Band edges are those of the unstrained bulk crystals in HSE06, plus any spin–orbit shift from r²SCAN in VASP, lined up by the atoms' potentials in each slab's middle, and followed to the interface along any field there.", "check_against_measurements": {"summary": "The valence offsets were compared with published measurements on 103 pairs, whatever face was measured, and the conduction offsets on 40, many of them derived from measured gaps. They were 0.91 and 0.93 eV off (root mean square). Half of the valence offsets were within 0.38 eV, but 19 missed by over 1 eV, and the worst by 3.9 eV. Sorted afterwards, those with a face that is said to be made neutral by a partly filled plane, or with a warning of a field, did no better than predicting no change, and those with a gap of over 6 eV were about 1.2 eV off. The work and the dipole are unchecked. About a fifth of the library was added after this comparison: most of its magnets, ordered alloys and semimetals, every crystal of over 24 atoms, and those with Pr, Nd or a noble gas.", "properties": {"valence offset": {"bar": "missed, with a mean error in a change of 0.92 eV, against a bar of 0.35 and 1.76 for predicting no change", "least_change_taken_as_resolved": "0.95 eV"}, "conduction offset": {"bar": "missed, with a mean error in a change of 0.70 eV, against a bar of 0.35 and 1.42 for predicting no change", "least_change_taken_as_resolved": "0.95 eV"}}}, "warnings": ["Under this face, Si₃Ge's ordered cell has planes with unlike shares of Si and Ge, where a random alloy's are alike. So its bare levels and the values belong to this ordering and ending, and needn't be the alloy's.", "Si₃Ge is a small ordered cell, which stands for a crystal whose mixed atoms are usually disordered. Its gap and band edges may differ from a random one's by a few tenths of an eV.", "Nothing tests how far the two crystals would react in time, or whether this interface could be grown. Other faces, endings or oxygen contents can give very different values."], "caution": "Some of these results are doubtful; see the notes after them.", "substrate": {"formula": "TiO2", "space_group": "P4_2/mnm", "lattice_lengths_A": [4.587, 4.587, 2.957], "face": "(100)", "cells_in_the_ending": 1, "outer_planes_before_relaxing": "O, Ti at 0.9 Å, O at 1.8 Å, O at 2.3 Å", "on_the_relaxed_bare_face": "each element's outermost atom lies at a depth of 0.0 Å for O and 1.0 Å for Ti", "hse06_gap_eV": 3.37, "r2scan_rvv10_gap_without_spin_orbit_coupling_eV": 2.21, "spin_orbit_coupling_included": false, "bare_ionisation_energy_eV": 8.38, "bare_electron_affinity_eV": 5.0}, "film": {"formula": "Si3Ge", "space_group": "P-4m2", "lattice_lengths_A": [3.868, 3.868, 5.496], "face": "(210)", "cells_in_the_ending": 1, "outer_planes_before_relaxing": "Si, SiGe at 0.9 Å, Si₂ at 1.7 Å, SiGe at 2.6 Å (the cut goes through a plane of Si₂, and leaves it partly filled, with Si)", "on_the_relaxed_bare_face": "each element's outermost atom lies at a depth of 0.0 Å for Si and 1.2 Å for Ge", "note": "The lattice lengths are the unstrained crystal's, and the bare levels the strained film's.", "hse06_gap_eV": 0.82, "r2scan_rvv10_gap_without_spin_orbit_coupling_eV": 0.47, "spin_orbit_coupling_included": true, "bare_ionisation_energy_eV": 5.1, "bare_electron_affinity_eV": 4.27}, "fit": "2 cells of Si₃Ge(210) on 7 of TiO₂(100), with [001] along [01-1], in 95.0 Å² and 284 atoms; the film is strained by +1.0% and −1.1% in the plane and +0.1% along its normal", "values": {"valence_offset_eV": 2.7, "conduction_offset_eV": 0.15, "work_of_separation_J_per_m2": 1.32, "shortest_distance_across_A": 1.68, "interface_dipole_eV": -0.58, "alignment": "between types I and II, as the two conduction edges are nearly level"}, "standard_errors": {}, "definitions": {"valence_offset_eV": "The film's valence edge less the substrate's.", "conduction_offset_eV": "The film's conduction edge less the substrate's.", "work_of_separation_J_per_m2": "The energy to part the interface into two relaxed slabs, with the film still strained.", "shortest_distance_across_A": "The shortest distance between an atom of the substrate and one of the film.", "interface_dipole_eV": "How far joining raises the film's levels against the substrate's, from where a common vacuum level puts them."}, "search": ["the learned potential PET-MAD, with D3's dispersion, relaxed 32 placings, and has a work of separation of 1.61 J/m² for this one", "TiO₂ ends, before relaxing and in one cell of its face, in O, Ti at 0.9 Å, O at 1.8 Å, O at 2.3 Å", "Si₃Ge ends, before relaxing and in one cell of its face, in Si, SiGe at 0.9 Å, Si₂ at 1.7 Å, SiGe at 2.6 Å (the cut goes through a plane of Si₂, and leaves it partly filled, with Si)", "Si₃Ge's indices are on its ordered cell's axes, and its (210) is the (310) face of its parent diamond structure", "the far face of Si₃Ge, away from the interface, is capped with hydrogen, which the count of atoms includes"], "other_endings": [], "bonding": "shortest distance across 1.68 Å (Si–O, the film's atom first); contacts within 1.17 times their covalent radii and 0.7 Å of both atoms' shortest: Si–O 5.3 per nm² at 1.68–1.70 Å, Ge–Ti 2.1 per nm² at 2.81–2.86 Å", "structure": {"cell_A": [[2.957, 4.587, 0.0], [-14.787, 9.175, 0.0], [0.0, 0.0, 56.0]], "symbols": "O Ti O O Ti O O Ti O O Ti O O Ti O O Ti O O Ti O O Ti O O Ti O O Ti O O Ti O O Ti O O Ti O O Ti O O Ti O O Ti O O Ti O O Ti O O Ti O O Ti O O Ti O O Ti O O Ti O O Ti O O Ti O O Ti O O Ti O O Ti O O Ti O O Ti O O Ti O O Ti O O Ti O O Ti O O Ti O O Ti O O Ti O O Ti O O Ti O O Ti O O Ti O O Ti O O Ti O O Ti O O Ti O O Ti O O Ti O O Ti O O Ti O O Ti O O Ti O O Ti O O Ti O O Ti O O Ti O O Ti O Si Ge Si Si Si Ge Si Si Si Ge Si Si Si Ge Si Si Si Ge Si Si Si Ge Si Si Si Ge Si Si Si Ge Si Si Si Ge Si Si Si Ge Si Si Si Ge Si Si Si Ge Si Si Si Ge Si Si H H H H H H Si Ge Si Si Si Ge Si Si Si Ge Si Si Si Ge Si Si Si Ge Si Si Si Ge Si Si Si Ge Si Si Si Ge Si Si Si Ge Si Si Si Ge Si Si Si Ge Si Si Si Ge Si Si Si Ge Si Si H H H H H H", "substrate_atoms": 168, "positions_from_the_learned_potential_A": [[-11.83, 10.89, 6.81], [-10.35, 11.39, 7.78], [-11.83, 12.59, 8.56], [-10.35, 10.18, 9.15], [-11.84, 9.14, 10.02], [-13.31, 8.33, 10.92], [-11.83, 10.62, 11.43], [-10.35, 11.47, 12.34], [-11.83, 12.37, 13.24], [-10.35, 10.07, 13.73], [-11.83, 9.18, 14.63], [-13.31, 8.28, 15.53], [-11.83, 10.57, 16.03], [-10.35, 11.47, 16.93], [-11.83, 12.37, 17.82], [-10.35, 10.07, 18.32], [-11.83, 9.18, 19.22], [-13.31, 8.3, 20.18], [-11.82, 10.58, 20.69], [-10.41, 11.53, 21.54], [-11.87, 12.45, 22.52], [-10.41, 10.25, 23.11], [-11.88, 9.04, 23.77], [-13.26, 8.36, 24.77], [-8.87, 10.89, 6.81], [-10.35, 6.8, 7.78], [-11.83, 8.0, 8.56], [-7.39, 10.18, 9.15], [-8.88, 9.14, 10.02], [-10.35, 8.33, 10.92], [-8.87, 10.62, 11.43], [-10.35, 6.88, 12.34], [-11.83, 7.78, 13.24], [-7.39, 10.07, 13.73], [-8.87, 9.18, 14.63], [-10.35, 8.28, 15.53], [-8.87, 10.57, 16.03], [-10.35, 6.88, 16.93], [-11.83, 7.78, 17.82], [-7.39, 10.07, 18.32], [-8.87, 9.18, 19.22], [-10.36, 8.28, 20.13], [-8.92, 10.55, 20.7], [-10.38, 6.86, 21.4], [-11.81, 7.86, 22.43], [-7.39, 10.28, 22.96], [-8.89, 9.23, 23.49], [-10.29, 8.42, 24.86], [-5.92, 6.3, 6.81], [-4.44, 6.8, 7.78], [-5.91, 8.0, 8.56], [-4.44, 5.59, 9.15], [-5.92, 4.55, 10.02], [-4.44, 8.33, 10.92], [-5.91, 6.04, 11.43], [-4.44, 6.88, 12.34], [-5.91, 7.78, 13.24], [-4.44, 5.49, 13.73], [-5.91, 4.59, 14.63], [-4.44, 8.28, 15.53], [-5.91, 5.98, 16.03], [-4.44, 6.88, 16.93], [-5.91, 7.78, 17.82], [-4.44, 5.49, 18.32], [-5.91, 4.59, 19.22], [-4.43, 8.29, 20.18], [-5.88, 5.97, 20.7], [-4.38, 6.9, 21.59], [-5.93, 7.85, 22.41], [-4.39, 5.58, 23.2], [-6.01, 4.64, 24.01], [-4.58, 8.55, 24.79], [-8.87, 6.3, 6.81], [-7.4, 6.8, 7.78], [-8.87, 8.0, 8.56], [-7.39, 5.59, 9.15], [-5.92, 9.14, 10.02], [-7.39, 8.33, 10.92], [-8.87, 6.04, 11.43], [-7.39, 6.88, 12.34], [-8.87, 7.78, 13.24], [-7.39, 5.49, 13.73], [-5.91, 9.18, 14.63], [-7.39, 8.28, 15.53], [-8.87, 5.98, 16.03], [-7.39, 6.88, 16.93], [-8.87, 7.78, 17.82], [-7.39, 5.49, 18.32], [-5.91, 9.18, 19.22], [-7.39, 8.28, 20.15], [-8.86, 5.98, 20.66], [-7.35, 6.85, 21.42], [-8.89, 7.87, 22.35], [-7.38, 5.68, 23.03], [-5.86, 9.17, 23.62], [-7.48, 8.68, 24.69], [-2.96, 6.3, 6.81], [-1.48, 6.8, 7.78], [-2.95, 8.0, 8.56], [-1.48, 5.59, 9.15], [-2.97, 4.55, 10.02], [-4.44, 3.74, 10.92], [-2.96, 6.04, 11.43], [-1.48, 6.88, 12.34], [-2.96, 7.78, 13.24], [-1.48, 5.49, 13.73], [-2.96, 4.59, 14.63], [-4.44, 3.69, 15.53], [-2.96, 5.98, 16.03], [-1.48, 6.88, 16.93], [-2.96, 7.78, 17.82], [-1.48, 5.49, 18.32], [-2.96, 4.59, 19.22], [-4.42, 3.71, 20.17], [-2.96, 6.0, 20.7], [-1.56, 6.99, 21.54], [-2.97, 7.89, 22.53], [-1.59, 5.68, 23.06], [-2.97, 4.48, 23.8], [-4.34, 3.69, 25.05], [-0.0, 1.71, 6.81], [-13.31, 11.39, 7.78], [0.0, 3.41, 8.56], [-13.31, 10.18, 9.15], [-11.84, 13.73, 10.02], [1.48, 3.74, 10.92], [0.0, 1.45, 11.43], [1.48, 2.29, 12.34], [-0.0, 3.19, 13.24], [-13.31, 10.07, 13.73], [0.0, 0.0, 14.63], [1.48, 3.69, 15.53], [-0.0, 1.4, 16.03], [1.48, 2.29, 16.93], [-0.0, 3.19, 17.82], [-13.31, 10.07, 18.32], [0.0, 0.0, 19.22], [1.49, 3.71, 20.16], [0.03, 1.41, 20.65], [-13.26, 11.5, 21.54], [-0.0, 3.32, 22.35], [-13.31, 10.19, 23.08], [-14.69, 9.19, 23.96], [1.24, 4.23, 24.8], [-0.0, 6.3, 6.81], [-1.48, 2.21, 7.78], [-2.95, 3.41, 8.56], [-1.48, 1.0, 9.15], [-0.01, 4.55, 10.02], [-1.48, 3.74, 10.92], [0.0, 6.04, 11.43], [-1.48, 2.29, 12.34], [-2.96, 3.19, 13.24], [1.48, 5.49, 13.73], [-0.0, 4.59, 14.63], [-1.48, 3.69, 15.53], [-0.0, 5.98, 16.03], [-1.48, 2.29, 16.93], [-2.96, 3.19, 17.82], [1.48, 5.49, 18.32], [-0.0, 4.59, 19.22], [-1.5, 3.7, 20.14], [-0.03, 5.92, 20.79], [-1.46, 2.25, 21.4], [-2.94, 3.25, 22.52], [-1.35, 1.13, 22.97], [0.02, 4.8, 23.33], [-1.27, 4.04, 24.83], [-1.69, 6.46, 48.14], [-0.72, 2.8, 47.28], [-5.03, 3.99, 47.23], [-4.21, 8.37, 46.32], [-1.31, 4.93, 46.4], [-3.52, 4.66, 45.52], [-0.62, 1.22, 45.52], [0.15, 5.59, 44.67], [-4.26, 6.75, 44.64], [0.89, 1.92, 43.8], [-3.56, 3.03, 43.78], [-2.8, 7.42, 42.93], [0.16, 4.02, 42.92], [-2.06, 3.76, 42.06], [-6.51, 4.87, 42.06], [1.64, 4.67, 41.21], [-2.8, 5.86, 41.19], [-5.02, 5.59, 40.33], [-2.07, 2.12, 40.33], [-1.31, 6.5, 39.48], [1.63, 3.1, 39.46], [-0.59, 2.84, 38.6], [-5.03, 3.95, 38.59], [-4.27, 8.34, 37.75], [-1.32, 4.94, 37.73], [-3.54, 4.68, 36.86], [-0.59, 1.2, 36.86], [0.16, 5.59, 36.02], [-4.28, 6.77, 36.0], [0.89, 1.92, 35.13], [-3.55, 3.04, 35.13], [-2.79, 7.42, 34.29], [0.15, 4.02, 34.27], [-2.06, 3.76, 33.4], [-6.51, 4.87, 33.4], [1.64, 4.67, 32.55], [-2.8, 5.86, 32.54], [-5.02, 5.59, 31.67], [-2.07, 2.12, 31.67], [-1.32, 6.47, 30.83], [1.64, 3.1, 30.8], [-0.58, 2.8, 29.94], [-5.02, 3.95, 30.0], [-4.21, 8.3, 29.16], [-1.39, 4.86, 29.09], [-3.62, 4.65, 28.21], [-0.79, 1.19, 28.18], [-0.08, 5.68, 27.35], [-3.9, 6.86, 27.34], [0.63, 1.6, 26.32], [-4.45, 3.0, 26.6], [0.02, 3.84, 25.91], [-2.96, 6.04, 48.79], [-0.64, 6.43, 49.19], [0.56, 2.84, 48.09], [-1.8, 2.37, 48.26], [-5.07, 5.04, 48.3], [-5.05, 7.89, 47.45], [-9.08, 11.05, 48.14], [-8.12, 7.39, 47.28], [-12.43, 8.58, 47.23], [-11.6, 12.96, 46.32], [-8.71, 9.51, 46.4], [-10.91, 9.25, 45.52], [-8.01, 5.8, 45.52], [-7.24, 10.17, 44.67], [-11.65, 11.34, 44.64], [-6.5, 6.51, 43.8], [-10.96, 7.62, 43.78], [-10.19, 12.01, 42.93], [-7.23, 8.6, 42.92], [-9.46, 8.35, 42.06], [-13.9, 9.46, 42.06], [-5.75, 9.26, 41.21], [-10.2, 10.44, 41.19], [-12.42, 10.18, 40.33], [-9.46, 6.71, 40.33], [-8.71, 11.09, 39.48], [-5.76, 7.69, 39.46], [-7.98, 7.43, 38.6], [-12.42, 8.54, 38.59], [-11.67, 12.93, 37.75], [-8.72, 9.53, 37.73], [-10.94, 9.26, 36.86], [-7.98, 5.79, 36.86], [-7.23, 10.17, 36.02], [-11.68, 11.36, 36.0], [-6.5, 6.51, 35.13], [-10.94, 7.62, 35.13], [-10.19, 12.01, 34.29], [-7.24, 8.61, 34.27], [-9.46, 8.35, 33.4], [-13.9, 9.46, 33.4], [-5.75, 9.26, 32.55], [-10.2, 10.44, 32.54], [-12.42, 10.18, 31.67], [-9.46, 6.71, 31.67], [-8.72, 11.16, 30.85], [-5.75, 7.68, 30.81], [-7.95, 7.45, 29.91], [-12.44, 8.56, 29.83], [-11.75, 12.9, 29.0], [-8.63, 9.65, 29.1], [-10.82, 9.29, 28.11], [-7.72, 5.75, 28.19], [-7.03, 10.21, 27.43], [-12.06, 11.2, 27.42], [-6.11, 6.29, 26.35], [-9.89, 7.83, 26.41], [-7.51, 8.21, 26.3], [-10.35, 10.62, 48.79], [-8.03, 11.02, 49.19], [-6.83, 7.43, 48.09], [-9.19, 6.95, 48.26], [-12.47, 9.62, 48.3], [-12.45, 12.48, 47.45]], "relaxed_positions_A": [[-11.83, 10.89, 6.81], [-10.35, 11.39, 7.78], [-11.83, 12.59, 8.56], [-10.35, 10.18, 9.15], [-11.84, 9.14, 10.02], [-13.31, 8.33, 10.92], [-11.83, 10.62, 11.43], [-10.35, 11.47, 12.34], [-11.83, 12.37, 13.24], [-10.35, 10.07, 13.73], [-11.83, 9.18, 14.63], [-13.31, 8.28, 15.53], [-11.83, 10.57, 16.03], [-10.35, 11.47, 16.93], [-11.83, 12.37, 17.82], [-10.35, 10.07, 18.32], [-11.83, 9.18, 19.22], [-13.31, 8.27, 20.15], [-11.82, 10.53, 20.7], [-10.44, 11.55, 21.55], [-11.87, 12.44, 22.52], [-10.4, 10.23, 23.12], [-11.88, 9.04, 23.77], [-13.26, 8.32, 24.74], [-8.87, 10.89, 6.81], [-10.35, 6.8, 7.78], [-11.83, 8.0, 8.56], [-7.39, 10.18, 9.15], [-8.88, 9.14, 10.02], [-10.35, 8.33, 10.92], [-8.87, 10.62, 11.43], [-10.35, 6.88, 12.34], [-11.83, 7.78, 13.24], [-7.39, 10.07, 13.73], [-8.87, 9.18, 14.63], [-10.35, 8.28, 15.53], [-8.87, 10.57, 16.03], [-10.35, 6.88, 16.93], [-11.83, 7.78, 17.82], [-7.39, 10.07, 18.32], [-8.87, 9.18, 19.22], [-10.36, 8.24, 20.1], [-8.92, 10.52, 20.69], [-10.4, 6.86, 21.39], [-11.8, 7.86, 22.42], [-7.39, 10.26, 22.96], [-8.89, 9.22, 23.48], [-10.29, 8.4, 24.88], [-5.92, 6.3, 6.81], [-4.44, 6.8, 7.78], [-5.91, 8.0, 8.56], [-4.44, 5.59, 9.15], [-5.92, 4.55, 10.02], [-4.44, 8.33, 10.92], [-5.91, 6.04, 11.43], [-4.44, 6.88, 12.34], [-5.91, 7.78, 13.24], [-4.44, 5.49, 13.73], [-5.91, 4.59, 14.63], [-4.44, 8.28, 15.53], [-5.91, 5.98, 16.03], [-4.44, 6.88, 16.93], [-5.91, 7.78, 17.82], [-4.44, 5.49, 18.32], [-5.91, 4.59, 19.22], [-4.43, 8.26, 20.16], [-5.88, 5.93, 20.7], [-4.37, 6.91, 21.57], [-5.93, 7.84, 22.42], [-4.39, 5.57, 23.23], [-6.03, 4.65, 24.02], [-4.58, 8.49, 24.77], [-8.87, 6.3, 6.81], [-7.4, 6.8, 7.78], [-8.87, 8.0, 8.56], [-7.39, 5.59, 9.15], [-5.92, 9.14, 10.02], [-7.39, 8.33, 10.92], [-8.87, 6.04, 11.43], [-7.39, 6.88, 12.34], [-8.87, 7.78, 13.24], [-7.39, 5.49, 13.73], [-5.91, 9.18, 14.63], [-7.39, 8.28, 15.53], [-8.87, 5.98, 16.03], [-7.39, 6.88, 16.93], [-8.87, 7.78, 17.82], [-7.39, 5.49, 18.32], [-5.91, 9.18, 19.22], [-7.39, 8.25, 20.13], [-8.87, 5.95, 20.66], [-7.35, 6.84, 21.42], [-8.89, 7.86, 22.35], [-7.37, 5.66, 23.06], [-5.87, 9.15, 23.63], [-7.49, 8.63, 24.69], [-2.96, 6.3, 6.81], [-1.48, 6.8, 7.78], [-2.95, 8.0, 8.56], [-1.48, 5.59, 9.15], [-2.97, 4.55, 10.02], [-4.44, 3.74, 10.92], [-2.96, 6.04, 11.43], [-1.48, 6.88, 12.34], [-2.96, 7.78, 13.24], [-1.48, 5.49, 13.73], [-2.96, 4.59, 14.63], [-4.44, 3.69, 15.53], [-2.96, 5.98, 16.03], [-1.48, 6.88, 16.93], [-2.96, 7.78, 17.82], [-1.48, 5.49, 18.32], [-2.96, 4.59, 19.22], [-4.42, 3.68, 20.14], [-2.96, 5.97, 20.69], [-1.56, 6.99, 21.54], [-2.96, 7.88, 22.53], [-1.59, 5.67, 23.07], [-2.97, 4.49, 23.8], [-4.34, 3.67, 25.06], [-0.0, 1.71, 6.81], [-13.31, 11.39, 7.78], [0.0, 3.41, 8.56], [-13.31, 10.18, 9.15], [-11.84, 13.73, 10.02], [1.48, 3.74, 10.92], [0.0, 1.45, 11.43], [1.48, 2.29, 12.34], [0.0, 3.19, 13.24], [-13.31, 10.07, 13.73], [0.0, 0.0, 14.63], [1.48, 3.69, 15.53], [0.0, 1.4, 16.03], [1.48, 2.29, 16.93], [0.0, 3.19, 17.82], [-13.31, 10.07, 18.32], [0.0, 0.0, 19.22], [1.49, 3.68, 20.14], [0.02, 1.39, 20.64], [-13.24, 11.51, 21.54], [0.0, 3.31, 22.35], [-13.3, 10.19, 23.11], [-14.68, 9.24, 24.03], [1.23, 4.21, 24.82], [-0.0, 6.3, 6.81], [-1.48, 2.21, 7.78], [-2.95, 3.41, 8.56], [-1.48, 1.0, 9.15], [-0.01, 4.55, 10.02], [-1.48, 3.74, 10.92], [0.0, 6.04, 11.43], [-1.48, 2.29, 12.34], [-2.96, 3.19, 13.24], [1.48, 5.49, 13.73], [0.0, 4.59, 14.63], [-1.48, 3.69, 15.53], [0.0, 5.98, 16.03], [-1.48, 2.29, 16.93], [-2.96, 3.19, 17.82], [1.48, 5.49, 18.32], [0.0, 4.59, 19.22], [-1.5, 3.68, 20.12], [-0.02, 5.9, 20.79], [-1.45, 2.25, 21.39], [-2.94, 3.26, 22.51], [-1.35, 1.12, 22.98], [0.04, 4.79, 23.34], [-1.28, 4.02, 24.84], [-1.69, 6.44, 48.15], [-0.73, 2.79, 47.3], [-5.04, 3.98, 47.25], [-4.22, 8.36, 46.33], [-1.32, 4.91, 46.42], [-3.53, 4.65, 45.54], [-0.63, 1.2, 45.53], [0.15, 5.57, 44.69], [-4.27, 6.74, 44.65], [0.89, 1.91, 43.82], [-3.57, 3.02, 43.8], [-2.8, 7.41, 42.94], [0.15, 4.0, 42.94], [-2.07, 3.74, 42.07], [-6.51, 4.86, 42.07], [1.64, 4.66, 41.23], [-2.81, 5.84, 41.21], [-5.03, 5.58, 40.34], [-2.08, 2.1, 40.34], [-1.32, 6.49, 39.49], [1.63, 3.09, 39.48], [-0.59, 2.83, 38.61], [-5.03, 3.94, 38.61], [-4.28, 8.33, 37.76], [-1.33, 4.92, 37.74], [-3.55, 4.66, 36.88], [-0.6, 1.19, 36.88], [0.16, 5.57, 36.03], [-4.29, 6.76, 36.01], [0.88, 1.91, 35.15], [-3.56, 3.02, 35.15], [-2.8, 7.41, 34.3], [0.15, 4.01, 34.28], [-2.07, 3.74, 33.42], [-6.51, 4.86, 33.42], [1.64, 4.66, 32.57], [-2.81, 5.84, 32.55], [-5.03, 5.58, 31.68], [-2.08, 2.1, 31.68], [-1.33, 6.46, 30.84], [1.63, 3.07, 30.82], [-0.58, 2.78, 29.95], [-5.03, 3.94, 30.01], [-4.23, 8.28, 29.18], [-1.41, 4.83, 29.11], [-3.63, 4.63, 28.22], [-0.81, 1.16, 28.22], [-0.11, 5.67, 27.36], [-3.9, 6.84, 27.35], [0.58, 1.6, 26.34], [-4.46, 2.99, 26.61], [0.0, 3.84, 25.91], [-2.97, 6.02, 48.81], [-0.65, 6.41, 49.21], [0.56, 2.83, 48.1], [-1.81, 2.35, 48.28], [-5.08, 5.02, 48.31], [-5.06, 7.88, 47.46], [-9.09, 11.03, 48.15], [-8.12, 7.38, 47.3], [-12.44, 8.57, 47.25], [-11.61, 12.94, 46.33], [-8.72, 9.5, 46.42], [-10.92, 9.24, 45.54], [-8.02, 5.79, 45.53], [-7.25, 10.16, 44.69], [-11.66, 11.32, 44.65], [-6.51, 6.5, 43.82], [-10.96, 7.61, 43.8], [-10.2, 11.99, 42.94], [-7.24, 8.59, 42.94], [-9.47, 8.33, 42.07], [-13.91, 9.44, 42.07], [-5.76, 9.24, 41.23], [-10.2, 10.43, 41.21], [-12.42, 10.17, 40.34], [-9.47, 6.69, 40.34], [-8.72, 11.08, 39.49], [-5.77, 7.68, 39.48], [-7.99, 7.41, 38.61], [-12.43, 8.53, 38.61], [-11.67, 12.91, 37.76], [-8.73, 9.51, 37.74], [-10.94, 9.25, 36.88], [-7.99, 5.77, 36.88], [-7.24, 10.16, 36.03], [-11.68, 11.35, 36.01], [-6.51, 6.5, 35.15], [-10.95, 7.61, 35.15], [-10.19, 12.0, 34.3], [-7.25, 8.59, 34.28], [-9.47, 8.33, 33.42], [-13.91, 9.44, 33.42], [-5.76, 9.24, 32.57], [-10.2, 10.43, 32.55], [-12.42, 10.17, 31.68], [-9.47, 6.69, 31.68], [-8.73, 11.14, 30.86], [-5.77, 7.66, 30.83], [-7.97, 7.43, 29.91], [-12.46, 8.55, 29.85], [-11.77, 12.86, 29.0], [-8.65, 9.63, 29.11], [-10.84, 9.28, 28.12], [-7.73, 5.73, 28.2], [-7.04, 10.19, 27.43], [-12.03, 11.2, 27.35], [-6.11, 6.28, 26.36], [-9.91, 7.81, 26.43], [-7.52, 8.19, 26.3], [-10.36, 10.61, 48.81], [-8.04, 11.0, 49.21], [-6.84, 7.42, 48.1], [-9.2, 6.94, 48.28], [-12.48, 9.61, 48.31], [-12.45, 12.46, 47.46]], "largest_force_eV_per_A": 0.027}, "notes_on_the_results": {"warnings": ["The slab of TiO₂ carries a field, by which its levels are put 0.24 eV lower at the interface than in its middle. The values are less sure for that.", "Si₃Ge's bare levels, and so the dipole, are those of its partly filled plane, and may be far from a real surface's. So may the line-up, where the crystals hardly bond.", "The joined cell has next to no gap in r²SCAN, so the offsets depend on how the states there are filled.", "Alone, the slab of Si₃Ge has rearranged, moving an atom of Si by 1.2 Å. Its bare levels are that slab's, and the work is measured against it."]}, "run_times": ["structure search with the learned potential PET-MAD and D3 (284 atoms): 811 s on 16 vCPUs (Intel Xeon).", "r²SCAN+rVV10 potentials and edges of a bulk crystal in our DFT code, 2 runs (4 to 6 atoms): 4 s each on 16 vCPUs (AMD EPYC).", "HSE06 band edges of a bulk crystal in our DFT code, 2 runs (4 to 6 atoms): 6 to 7 s each on 16 vCPUs (AMD EPYC).", "r²SCAN+rVV10 relaxation of a slab in our DFT code (284 atoms): 1,889 s on 60 vCPUs (Intel Xeon).", "r²SCAN+rVV10 single point of a slab in our DFT code (284 atoms): 293 s on 60 vCPUs (AMD EPYC).", "r²SCAN+rVV10 relaxation of a slab in our DFT code, 2 runs (116 to 168 atoms): 294 to 296 s each on 16 vCPUs (AMD EPYC).", "r²SCAN+rVV10 single point of a slab in our DFT code, 2 runs (116 to 168 atoms): 49 to 113 s each on 16 vCPUs (AMD EPYC)."]}